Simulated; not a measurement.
{"formula": "BaPdO3", "space_group": "P6_3cm", "property": "effective masses", "method": {"name": "r²SCAN without spin–orbit coupling or phonons, as the bare bands' conductivity masses, averaged over each edge's carriers at 300 K", "program": "The DFT code and BoltzTraP2 26.3.1"}, "notes": ["A carrier's mass is the harmonic mean over directions.", "The distance to the next band is the least at one k-point, among the states within 0.1 eV of the edge.", "Coordinates of k are in the reciprocal axes of the conventional cell.", "The remaining notes are on the crystal's structure and ground state.", "In our tests on compounds of Rh, Ir, Pd, Pt or Au with oxygen or a halogen, the gap in r²SCAN was typically 30 to 50% narrower than HSE06's, which may itself be too wide."], "caution": "Some of these results are doubtful; see the notes after them.", "values": {"electron_mass_mₑ": 2.1, "electron_masses_by_direction_mₑ": {"in the ab plane": 4.4, "along c": 1.1}, "electron_density_of_states_mass_mₑ": 6.4, "effective_density_of_conduction_states_at_300_K_per_cm3": 4.1e+20, "conduction_bottom_at": "near k = (0.5, 0, 0.43)", "distance_to_the_next_conduction_band_eV": 0.0, "hole_mass_mₑ": 4.0, "hole_masses_by_direction_mₑ": {"in the ab plane": 11, "along c": 1.8}, "hole_density_of_states_mass_mₑ": 8.6, "effective_density_of_valence_states_at_300_K_per_cm3": 6.3e+20, "valence_top_at": "K", "distance_to_the_next_valence_band_eV": 0.0}, "structure": {"cell": {"a": 9.858, "c": 5.367}, "sites": [["Ba", "6c", 0.3343, 0, 0], ["Pd", "2a", 0, 0, 0.1353], ["Pd", "4b", "1/3", "2/3", 0.3542], ["O", "6c", 0.1528, 0, 0.3833], ["O", "12d", 0.1809, 0.5138, 0.6063]], "relaxed_in": "r²SCAN", "starting_structure": "a guess, made by putting other elements into another crystal's structure, and relaxing or resizing it with learned potentials"}, "ground_state": {"method": "r²SCAN", "program": "dft", "energy_above_hull_meV_per_atom": 0, "magnetic_order": "none"}, "notes_on_the_results": {"notes": ["The gap of these bands, 1.91 eV, is well under HSE06's with spin–orbit coupling, 3.29, so their edges may be other states than the real ones, or have other shapes."], "on_the_method": {"known_error": "We have no test on bands as narrow as its holes', whose masses depend strongly on the functional, and whose real carriers often hop as small polarons."}}, "run_times": {"this_property": ["r²SCAN single point with band energies, 6 runs (30 atoms, 45 k-points): from 21 s (bands at 25 k-points) to 1.8 min (bands at 320 k-points) on 16 vCPUs, summing to 7.5 min.", "r²SCAN single point with band energies (30 atoms, 45 k-points, bands at 1 k-point): 25 s on 4 vCPUs (AMD EPYC).", "BoltzTraP2, band interpolation and Boltzmann transport (30 atoms, 18 bands, 523 irreducible k-points): 15 s on 4 vCPUs (Intel Xeon).", "Together these used 2.0 vCPU-hours."]}}